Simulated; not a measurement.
{"material": "Pna2₁ BeSiN₂(010) on R-3m KLaTe₂(10-14)", "family": "junctions of semiconductors and insulators", "design": {"substrate": "KLaTe2", "film": "BeSiN2", "fit": 1}, "method": "One abrupt interface between two stoichiometric slabs in vacuum, at 0 K, with the film strained to the substrate. Indices are on the axes of each space group's standard setting. Each crystal was relaxed beforehand in r²SCAN+rVV10 in VASP. The learned potential PET-MAD ranked its faces and endings, and with D3 chose the arrangement, and but for magnetic metals and some other magnets set the film's thinning and inner displacements and each slab's far face, which DFT holds as they are. r²SCAN+rVV10 in our DFT code (PAW, 480 eV, dipole correction) relaxed up to 6 Å on each side of the interface, and the same atoms of each slab alone, for up to three pairs of endings. The values are those of the pair with the highest work of separation less the cost of its two cuts, which is the potential's less what the bare slabs gain in DFT. Band edges are those of the unstrained bulk crystals in HSE06, plus any spin–orbit shift from r²SCAN in VASP, lined up by the atoms' potentials in each slab's middle, and followed to the interface along any field there.", "check_against_measurements": {"summary": "The valence offsets were compared with published measurements on 103 pairs, whatever face was measured, and the conduction offsets on 40, many of them derived from measured gaps. They were 0.91 and 0.93 eV off (root mean square). Half of the valence offsets were within 0.38 eV, but 19 missed by over 1 eV, and the worst by 3.9 eV. Sorted afterwards, those with a face that is said to be made neutral by a partly filled plane, or with a warning of a field, did no better than predicting no change, and those with a gap of over 6 eV were about 1.2 eV off. The work and the dipole are unchecked. About a fifth of the library was added after this comparison: most of its magnets, ordered alloys and semimetals, every crystal of over 24 atoms, and those with Pr, Nd or a noble gas.", "properties": {"valence offset": {"bar": "missed, with a mean error in a change of 0.92 eV, against a bar of 0.35 and 1.76 for predicting no change", "least_change_taken_as_resolved": "0.95 eV"}, "conduction offset": {"bar": "missed, with a mean error in a change of 0.70 eV, against a bar of 0.35 and 1.42 for predicting no change", "least_change_taken_as_resolved": "0.95 eV"}}}, "known_limit": "Our DFT code often warns that a k-mesh, which is shifted off Γ, lacks the crystal's symmetry. For 107 bulk crystals with that warning, the HSE06 gaps were within 0.1 eV of VASP's. Its effect on the slabs is untested.", "warnings": ["Nothing tests how far the two crystals would react in time, or whether this interface could be grown. Other faces, endings or oxygen contents can give very different values."], "substrate": {"formula": "KLaTe2", "space_group": "R-3m", "lattice_lengths_A": [4.692, 4.692, 24.261], "face": "(10-14)", "cells_in_the_ending": 1, "outer_planes_before_relaxing": "KLaTe₂, KLaTe₂ at 3.5 Å", "on_the_relaxed_bare_face": "each element's outermost atom lies at a depth of 0.0 Å for Te, 0.1 Å for K and 0.4 Å for La", "hse06_gap_eV": 1.96, "r2scan_rvv10_gap_without_spin_orbit_coupling_eV": 1.93, "spin_orbit_coupling_included": true, "bare_ionisation_energy_eV": 4.82, "bare_electron_affinity_eV": 2.86}, "film": {"formula": "BeSiN2", "space_group": "Pna2_1", "lattice_lengths_A": [4.969, 5.739, 4.672], "face": "(010)", "cells_in_the_ending": 1, "outer_planes_before_relaxing": "BeSiN₂, BeSiN₂ at 1.5 Å, BeSiN₂ at 2.9 Å", "on_the_relaxed_bare_face": "each element's outermost atom lies at a depth of 0.0 Å for N, 0.2 Å for Si and 0.2 Å for Be", "note": "The lattice lengths are the unstrained crystal's, and the bare levels the strained film's.", "hse06_gap_eV": 6.5, "r2scan_rvv10_gap_without_spin_orbit_coupling_eV": 5.76, "spin_orbit_coupling_included": false, "bare_ionisation_energy_eV": 7.61, "bare_electron_affinity_eV": 1.11}, "fit": "2 cells of BeSiN₂(010) on 1 of KLaTe₂(10-14), with [001] along [1-210], in 45.7 Å² and 120 atoms; the film is strained by +0.4% and −2.1% in the plane and +0.6% along its normal", "values": {"valence_offset_eV": -1.6, "conduction_offset_eV": 2.94, "work_of_separation_J_per_m2": 1.04, "shortest_distance_across_A": 2.58, "interface_dipole_eV": 1.19, "alignment": "straddling (type I), with the lower conduction edge in KLaTe₂ and the higher valence edge in KLaTe₂"}, "standard_errors": {}, "definitions": {"valence_offset_eV": "The film's valence edge less the substrate's.", "conduction_offset_eV": "The film's conduction edge less the substrate's.", "work_of_separation_J_per_m2": "The energy to part the interface into two relaxed slabs, with the film still strained.", "shortest_distance_across_A": "The shortest distance between an atom of the substrate and one of the film.", "interface_dipole_eV": "How far joining raises the film's levels against the substrate's, from where a common vacuum level puts them."}, "search": ["the learned potential PET-MAD, with D3's dispersion, relaxed 32 placings of 2 pairs of endings, and has a work of separation of 1.10 J/m² for this one", "KLaTe₂ ends, before relaxing and in one cell of its face, in KLaTe₂, KLaTe₂ at 3.5 Å", "BeSiN₂ ends, before relaxing and in one cell of its face, in BeSiN₂, BeSiN₂ at 1.5 Å, BeSiN₂ at 2.9 Å"], "other_endings": ["in the same DFT with BeSiN₂ ending in another arrangement of the same planes, which ranks 0.07 J/m² behind: valence offset −1.62 eV, conduction offset +2.93 eV, dipole +1.27 eV and work of separation 0.90 J/m², with a bare ionisation energy of 7.71 eV for BeSiN₂ and Si–Te nearest across (its joined cell's furthest atom, of Be, moved 0.54 Å)"], "bonding": "shortest distance across 2.58 Å (Si–Te, the film's atom first); contacts within 1.17 times their covalent radii and 0.7 Å of both atoms' shortest: Si–Te 4.4 per nm² at 2.58–2.72 Å, N–La 4.4 per nm² at 2.62–2.96 Å, Be–La 2.2 per nm² at 2.74 Å, Be–K 2.2 per nm² at 2.85 Å, N–K 2.2 per nm² at 2.97 Å", "structure": {"cell_A": [[4.692, 0.0, 0.0], [0.0, 9.734, 0.0], [0.0, 0.0, 50.4]], "symbols": "Te K La Te Te K La Te Te K La Te Te K La Te Te K La Te Te K La Te N Si Be N N Be Si N N Si Be N N Be Si N N Si Be N N Be Si N N Si Be N N Be Si N N Si Be N N Be Si N N Si Be N N Be Si N N Si Be N N Be Si N N Si Be N N Be Si N N Si Be N N Be Si N N Si Be N N Be Si N N Si Be N N Be Si N N Si Be N N Be Si N", "substrate_atoms": 24, "positions_from_the_learned_potential_A": [[0.0, 1.09, 7.6], [2.35, 8.15, 7.75], [2.35, 3.17, 7.98], [4.69, 5.43, 7.91], [2.35, 3.32, 11.1], [4.69, 0.67, 11.12], [0.0, 5.57, 11.13], [2.34, 7.78, 11.27], [0.0, 5.58, 14.38], [2.35, 2.95, 14.51], [2.35, 7.82, 14.51], [4.69, 0.32, 14.65], [2.35, 7.85, 17.76], [4.69, 5.21, 17.89], [4.69, 0.34, 17.89], [2.35, 2.58, 18.02], [4.69, 0.38, 21.09], [2.34, 7.44, 21.14], [2.34, 2.61, 21.27], [4.68, 4.82, 21.48], [2.43, 2.61, 24.5], [0.05, 0.02, 24.51], [0.01, 4.94, 24.77], [2.43, 7.18, 24.49], [2.63, 2.44, 42.8], [4.23, 2.61, 42.57], [1.94, 3.88, 42.57], [0.33, 4.07, 42.73], [0.29, 1.64, 41.38], [2.05, 1.62, 41.43], [4.39, 0.04, 41.36], [2.64, 9.72, 41.33], [0.29, 4.12, 39.92], [2.04, 4.07, 39.89], [4.38, 2.47, 39.86], [2.62, 2.45, 39.88], [2.61, 0.02, 38.48], [4.39, 0.03, 38.47], [2.04, 1.64, 38.46], [0.29, 1.68, 38.45], [2.64, 2.43, 37.04], [4.39, 2.47, 37.02], [2.05, 4.08, 37.02], [0.27, 4.09, 37.0], [0.27, 1.66, 35.6], [2.05, 1.65, 35.58], [4.39, 0.04, 35.58], [2.64, 9.73, 35.56], [0.29, 4.12, 34.15], [2.04, 4.07, 34.14], [4.39, 2.46, 34.13], [2.61, 2.45, 34.12], [2.61, 0.02, 32.71], [4.39, 0.03, 32.69], [2.04, 1.64, 32.69], [0.29, 1.68, 32.67], [2.64, 2.43, 31.27], [4.39, 2.46, 31.26], [2.05, 4.08, 31.27], [0.27, 4.08, 31.28], [0.27, 1.66, 29.84], [2.04, 1.65, 29.81], [4.39, 0.04, 29.84], [2.64, 9.73, 29.8], [0.31, 4.11, 28.47], [2.05, 4.09, 28.38], [4.39, 2.48, 28.31], [2.62, 2.49, 28.3], [2.67, 0.08, 26.97], [4.26, 0.3, 27.29], [1.94, 1.62, 26.95], [0.28, 1.67, 26.94], [2.63, 7.31, 42.8], [4.23, 7.48, 42.57], [1.94, 8.75, 42.57], [0.33, 8.94, 42.73], [0.29, 6.51, 41.38], [2.05, 6.49, 41.43], [4.39, 4.9, 41.36], [2.64, 4.85, 41.33], [0.29, 8.99, 39.92], [2.04, 8.94, 39.89], [4.38, 7.34, 39.86], [2.62, 7.31, 39.88], [2.61, 4.88, 38.48], [4.39, 4.89, 38.47], [2.04, 6.5, 38.46], [0.29, 6.55, 38.45], [2.64, 7.3, 37.04], [4.39, 7.34, 37.02], [2.05, 8.95, 37.02], [0.27, 8.96, 37.0], [0.27, 6.53, 35.6], [2.05, 6.52, 35.58], [4.39, 4.91, 35.58], [2.64, 4.86, 35.56], [0.29, 8.98, 34.15], [2.04, 8.94, 34.14], [4.39, 7.33, 34.13], [2.61, 7.32, 34.12], [2.61, 4.88, 32.71], [4.39, 4.89, 32.69], [2.04, 6.5, 32.69], [0.29, 6.55, 32.67], [2.64, 7.3, 31.26], [4.39, 7.34, 31.26], [2.05, 8.95, 31.25], [0.27, 8.96, 31.25], [0.27, 6.53, 29.83], [2.04, 6.53, 29.81], [4.39, 4.91, 29.89], [2.65, 4.88, 29.82], [0.29, 8.98, 28.39], [2.05, 8.98, 28.33], [4.39, 7.35, 28.28], [2.61, 7.36, 28.28], [2.71, 4.93, 27.0], [4.25, 5.16, 27.47], [1.99, 6.49, 26.92], [0.3, 6.42, 26.9]], "relaxed_positions_A": [[0.0, 1.09, 7.6], [2.35, 8.15, 7.75], [2.35, 3.17, 7.98], [4.69, 5.43, 7.91], [2.35, 3.32, 11.1], [4.69, 0.67, 11.12], [0.0, 5.57, 11.13], [2.34, 7.78, 11.27], [0.0, 5.58, 14.38], [2.35, 2.95, 14.51], [2.35, 7.82, 14.51], [4.69, 0.32, 14.65], [2.35, 7.85, 17.76], [4.69, 5.21, 17.89], [4.69, 0.34, 17.89], [2.35, 2.58, 18.02], [4.68, 0.37, 21.09], [2.33, 7.44, 21.14], [2.34, 2.61, 21.26], [4.68, 4.83, 21.46], [2.39, 2.61, 24.48], [0.02, 0.03, 24.5], [-0.05, 4.95, 24.77], [2.39, 7.19, 24.48], [2.64, 2.44, 42.84], [4.24, 2.61, 42.61], [1.95, 3.88, 42.61], [0.34, 4.07, 42.77], [0.3, 1.64, 41.43], [2.06, 1.62, 41.48], [4.4, 0.03, 41.41], [2.65, 9.71, 41.38], [0.3, 4.12, 39.96], [2.05, 4.06, 39.94], [4.39, 2.46, 39.9], [2.63, 2.44, 39.93], [2.62, 0.01, 38.52], [4.4, 0.02, 38.51], [2.05, 1.63, 38.51], [0.3, 1.68, 38.49], [2.65, 2.42, 37.08], [4.4, 2.47, 37.07], [2.05, 4.08, 37.06], [0.28, 4.09, 37.05], [0.28, 1.66, 35.64], [2.06, 1.65, 35.62], [4.4, 0.04, 35.62], [2.65, 9.72, 35.6], [0.3, 4.11, 34.2], [2.05, 4.07, 34.18], [4.4, 2.45, 34.18], [2.62, 2.45, 34.16], [2.62, 0.01, 32.75], [4.4, 0.02, 32.74], [2.05, 1.63, 32.73], [0.3, 1.68, 32.72], [2.65, 2.43, 31.3], [4.4, 2.46, 31.29], [2.06, 4.08, 31.3], [0.28, 4.08, 31.31], [0.27, 1.65, 29.87], [2.05, 1.65, 29.84], [4.39, 0.03, 29.86], [2.64, 9.73, 29.83], [0.32, 4.11, 28.49], [2.06, 4.09, 28.4], [4.4, 2.47, 28.33], [2.63, 2.48, 28.33], [2.68, 0.08, 26.99], [4.27, 0.29, 27.3], [1.95, 1.62, 26.96], [0.29, 1.67, 26.96], [2.64, 7.31, 42.84], [4.24, 7.47, 42.61], [1.95, 8.74, 42.61], [0.34, 8.93, 42.77], [0.3, 6.5, 41.43], [2.06, 6.49, 41.48], [4.4, 4.9, 41.41], [2.65, 4.84, 41.38], [0.3, 8.98, 39.96], [2.05, 8.93, 39.94], [4.39, 7.33, 39.9], [2.63, 7.31, 39.93], [2.62, 4.88, 38.52], [4.4, 4.89, 38.51], [2.05, 6.5, 38.51], [0.3, 6.54, 38.49], [2.65, 7.29, 37.08], [4.4, 7.34, 37.07], [2.05, 8.95, 37.06], [0.28, 8.96, 37.05], [0.28, 6.52, 35.64], [2.06, 6.51, 35.62], [4.4, 4.9, 35.62], [2.65, 4.86, 35.6], [0.3, 8.98, 34.2], [2.05, 8.93, 34.18], [4.4, 7.32, 34.18], [2.62, 7.31, 34.16], [2.62, 4.88, 32.75], [4.4, 4.89, 32.74], [2.05, 6.5, 32.73], [0.3, 6.54, 32.72], [2.65, 7.3, 31.3], [4.4, 7.34, 31.29], [2.05, 8.95, 31.28], [0.28, 8.96, 31.28], [0.27, 6.53, 29.86], [2.05, 6.52, 29.83], [4.4, 4.9, 29.92], [2.65, 4.87, 29.85], [0.3, 8.98, 28.41], [2.06, 8.98, 28.35], [4.39, 7.35, 28.3], [2.62, 7.35, 28.3], [2.72, 4.93, 27.03], [4.26, 5.14, 27.49], [2.0, 6.49, 26.92], [0.31, 6.42, 26.92]], "largest_force_eV_per_A": 0.027}, "run_times": ["structure search with the learned potential PET-MAD and D3 (120 atoms): 321 s on 16 vCPUs (Intel Xeon).", "r²SCAN+rVV10 potentials and edges of a bulk crystal in our DFT code, 2 runs (4 to 16 atoms): 5 to 6 s each on 16 vCPUs (AMD EPYC).", "HSE06 band edges of a bulk crystal in our DFT code, 2 runs (4 to 16 atoms): 7 to 9 s each on 16 vCPUs (AMD EPYC).", "r²SCAN+rVV10 relaxation of a slab in our DFT code, 5 runs (24 to 120 atoms): 25 to 436 s each on 16 vCPUs (AMD EPYC, Intel Xeon).", "r²SCAN+rVV10 single point of a slab in our DFT code, 5 runs (24 to 120 atoms): 20 to 70 s each on 16 vCPUs (AMD EPYC)."]}